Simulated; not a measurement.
{"property": "local vibrational modes of a defect", "host": "wurtzite GaN", "formula": "GaN", "defect": "Sn on a site of Ga paired with an interstitial F", "symbol": "Sn_Ga–F_i", "charge": "0", "space_group_of_the_host": "P6_3mc", "series": ["Local modes of an interstitial F paired with another defect, in wurtzite GaN", "Local modes of Sn_Ga–F_i in wurtzite GaN, by charge", "Local modes of Sn_Ga–F_i(0) across hosts"], "method": "Every value is calculated by DFT, and not measured, in the plane-wave PAW program VASP 6.6.1, and is in the meta-GGA r²SCAN unless it's under another method's name. The cell has 72 sites, on the lattice of r²SCAN in our DFT code, with one mean-value k-point, a cutoff of 500 eV and the PAW files F_GW_new, Ga_d_GW, N_GW_new and Sn_d. Each run began with a rough one in PBEsol. The form and spin that it starts from were the lowest at this charge in HSE06, in a search of many sites, shapes and spins in our DFT code, on an earlier build, in which this charge is stable for some Fermi levels. That leaves out states whose carrier spreads into the host's bands. Such a search misses a lower form in about 4% of cases. r²SCAN relaxed that start, and moved the light atom (F#1) by ±0.02 Å along three axes. The other force constants began as the perfect supercell's in r²SCAN, with guessed springs for new bonds. Those that a local mode needs were then calculated, by further moves along it, until at least 95% of it lay along calculated moves. That analysis is by our own code. To compare methods, the screened hybrid HSE06 and the GGAs PBEsol and RPBE were each set to relax the defect in that cell, and to move it there along the highest of those modes, up to three (only the highest of a degenerate set), allowing for a small change in their shape. All keep that one lattice. Each method's own would change its values. There is no dispersion term, spin–orbit coupling, temperature or zero-point expansion of the lattice.", "lab_check": "For modes of heavier atoms, r²SCAN passed a check against 45 measured lines in semiconductors, with none in an oxide. It found no mode for one. Its harmonic values of the rest were 2.0% off on average and 9% at worst, and its changes between defects in one host were 8% off, with the right sign in 269 of the 270 that were over 3%. HSE06 was about 2% off, and PBEsol and RPBE 3 to 4% too low. Over both H and heavier atoms, 45 isotope shifts were 4.6% off. Most of the measured lines were read in abstracts, reviews and tables, and no mode in a gap of the host's bands was among them.", "known_error": "In 95 defects in oxides, nitrides and other crystals with wide gaps, a cell of about twice this size changed local modes by 0.5% on average and 2.6% at most, but for one that relaxed otherwise. A 2×2×2 k-mesh changed those of about 120 defects by 0.2% on average and 3% at most. Harder PAW files at 950 eV changed 115 defects' modes by 0.5% on average and 7% at most. Moving every atom changed three defects' by at most 0.2%. A mode near a band's edge can count as local in one cell and not in another, and one can be missed if it's weakly localised, above all in a gap, or if it lies mostly on a displaced neighbour. Under 1,000 cm⁻¹ HSE06's values, which come from its forces, are now and then rough. ", "definitions": "A local mode here lies outside the perfect crystal's phonon bands (over 1% above their top, or in a gap and 2.5% clear of them), and has at least 30% of its kinetic energy on the light atoms and their neighbours. The defect's other atoms may have modes of their own, which are given apart, and only where they were calculated and lie over 2% above the bands. The point group is that of the atoms within about 3 Å of the defect, to 0.05 Å. Modes that it makes degenerate are given as one, at their mean, since the cell's shape and its k-points can split them, and can lower the point group too. Wavenumbers are harmonic unless they're called anharmonic, and are for each element's commonest isotope. Whether a mode shows in infrared absorption or Raman scattering isn't calculated. A light atom's force constants and own wavenumbers are with every other atom held, along its three principal axes, and aren't lines of a spectrum. Its quartiles are those of the wavenumbers among which its kinetic energy along that axis is shared once all atoms move. Inside the host's bands these are rough, since they rest mostly on the perfect crystal's force constants, and are no sharp lines. A small v is a vacancy.", "notes": ["In its shape's description a list of an atom's neighbours stops at twelve, so more can lie within its range of lengths."], "structure_in_r²SCAN": {"shape": "One Sn lies on a 4-fold site of Ga, with 1 F at 2.04 Å and 4 N at 2.05 to 2.10 Å. One F lies between the sites, with 5 Ga at 2.00 to 2.60 Å, 1 Sn at 2.04 Å and 6 N at 2.29 to 2.48 Å. Those two atoms are 2.04 Å apart.", "point_group": "Cs", "atoms_Å": {"F#1": "0.000 0.000 0.000", "Ga#2": "0.015 1.847 -0.781", "Ga#3": "1.608 -0.909 -0.782", "Sn#4": "-1.626 -0.930 -0.813", "N#5": "1.671 -0.977 1.228", "N#6": "-0.019 1.944 1.226", "N#7": "-1.711 -0.973 1.288", "N#8": "1.643 0.949 -1.498", "N#9": "0.045 -1.950 -1.524", "N#10": "-1.669 1.025 -1.521"}, "largest_force_left_eV/Å": 0.007}, "electrons_in_r²SCAN": {"net_spin_μB": 0, "least_gap_within_one_spin_at_the_k_point_eV": 3.51, "energies_of_other_net_spins_above_it_unrelaxed_eV": {"2 μB": 3.47}}, "top_of_the_host's_phonon_bands_in_r²SCAN": "742 cm⁻¹, from the force constants of a perfect cell of 156 sites. Those lack the long-range field of the longest longitudinal optical waves, which may lie higher, or in a gap. Without that field a gap among the optical bands can also close, and a mode in it then isn't listed.", "local_modes": [{"r²SCAN_wavenumber_cm⁻¹": 814, "degeneracy": 1, "lies": "10% above the host's phonon bands", "motion": "It's mostly a motion of other atoms, with under a tenth of its kinetic energy on F#1.", "shares_of_its_kinetic_energy": {"N#5": 0.46, "N#6": 0.36, "F#1": 0.06, "N#7": 0.04}, "moves_for_a_longest_of_1": {"F#1": "-0.18 -0.08 -0.25", "N#5": "0.80 -0.48 0.36", "N#6": "-0.03 0.83 0.32", "N#7": "-0.25 -0.14 0.10", "N#8": "0.06 0.04 -0.13"}, "changes_of_bonds_with_those_moves": {"F#1–Sn#4": -0.31, "F#1–N#5": 1.21, "F#1–N#6": 1.07, "F#1–N#7": 0.27, "F#1–N#8": 0.14, "F#1–N#9": -0.18, "F#1–N#10": -0.21}, "by_method_cm⁻¹": {"r²SCAN": 814, "HSE06": 814, "PBEsol": 787, "RPBE": 801}, "methods'_range_as_%_of_their_mean": 3.3}, {"r²SCAN_wavenumber_cm⁻¹": 797, "degeneracy": 1, "lies": "7% above the host's phonon bands", "motion": "It's mostly a motion of other atoms, with under a tenth of its kinetic energy on F#1.", "shares_of_its_kinetic_energy": {"N#6": 0.45, "N#5": 0.36, "F#1": 0.08}, "moves_for_a_longest_of_1": {"F#1": "0.18 -0.31 -0.01", "N#5": "-0.73 0.39 -0.35", "N#6": "0.02 0.92 0.39", "N#7": "-0.01 -0.05 0.02", "N#9": "-0.01 0.07 0.09", "N#10": "-0.05 0.04 -0.08"}, "changes_of_bonds_with_those_moves": {"F#1–Ga#2": 0.29, "F#1–Ga#3": -0.3, "F#1–N#5": -1.14, "F#1–N#6": 1.26, "F#1–N#9": -0.37, "F#1–N#10": 0.34}, "by_method_cm⁻¹": {"r²SCAN": 797, "HSE06": 796, "PBEsol": 772, "RPBE": 786}, "methods'_range_as_%_of_their_mean": 3.2}, {"r²SCAN_wavenumber_cm⁻¹": 785, "degeneracy": 1, "lies": "6% above the host's phonon bands, but so near them that the longest longitudinal optical waves, which the cell lacks, may reach it", "motion": "It's mostly a motion of other atoms, with under a tenth of its kinetic energy on F#1.", "shares_of_its_kinetic_energy": {"N#7": 0.76, "F#1": 0.09}, "moves_for_a_longest_of_1": {"F#1": "0.25 0.15 -0.06", "N#5": "-0.07 0.07 -0.06", "N#6": "0.03 -0.11 -0.07", "N#7": "-0.75 -0.43 0.50", "N#8": "-0.08 -0.04 0.09", "N#9": "0.04 -0.07 -0.09", "N#10": "-0.03 0.05 -0.08"}, "changes_of_bonds_with_those_moves": {"F#1–Ga#2": -0.18, "F#1–Ga#3": -0.17, "F#1–Sn#4": 0.25, "F#1–N#5": -0.2, "F#1–N#6": -0.22, "F#1–N#7": 1.27, "F#1–N#8": -0.39, "F#1–N#9": 0.18, "F#1–N#10": 0.16}, "isotopes_in_r²SCAN": [{"change": "¹⁵N in place of ¹⁴N at N#7", "wavenumber_cm⁻¹": 765, "shift_cm⁻¹": -19.9}], "by_method_cm⁻¹": {"r²SCAN": 785, "HSE06": 785, "PBEsol": 760, "RPBE": 776}, "methods'_range_as_%_of_their_mean": 3.2}, {"r²SCAN_wavenumber_cm⁻¹": 466, "degeneracy": 1, "lies": "in the gap between the host's phonon bands, from 342 to 538 cm⁻¹", "motion": "It mainly stretches Sn#4–F#1.", "shares_of_its_kinetic_energy": {"F#1": 0.67, "N#5": 0.05, "N#6": 0.04, "Sn#4": 0.04, "N#7": 0.04, "N#8": 0.03, "N#9": 0.03, "N#10": 0.02}, "moves_for_a_longest_of_1": {"F#1": "0.81 0.48 0.35", "Sn#4": "-0.08 -0.05 -0.03", "N#5": "0.06 -0.10 0.29", "N#6": "-0.07 0.11 0.27", "N#7": "0.08 0.05 -0.27", "N#8": "0.16 0.09 -0.16", "N#9": "-0.05 0.17 0.14", "N#10": "0.13 -0.12 0.13"}, "changes_of_bonds_with_those_moves": {"F#1–Ga#2": -0.3, "F#1–Ga#3": -0.27, "F#1–Sn#4": 1.1, "F#1–N#5": -0.33, "F#1–N#6": -0.35, "F#1–N#7": 0.37, "F#1–N#8": -0.28, "F#1–N#9": 0.36, "F#1–N#10": 0.34}, "direction_of_F#1's_move": "70° from the c axis"}, {"r²SCAN_wavenumber_cm⁻¹": 394, "degeneracy": 1, "lies": "in the gap between the host's phonon bands, from 342 to 538 cm⁻¹", "shares_of_its_kinetic_energy": {"F#1": 0.71, "N#5": 0.04, "N#6": 0.04, "N#10": 0.03, "N#9": 0.03}, "moves_for_a_longest_of_1": {"F#1": "-0.51 0.86 0.03", "Ga#2": "0.01 -0.06 0.01", "Ga#3": "0.05 -0.04 -0.01", "N#5": "-0.10 0.01 -0.27", "N#6": "0.04 0.10 0.26", "N#7": "0.03 -0.06 0.01", "N#8": "0.06 -0.12 0.01", "N#9": "0.10 0.16 0.14", "N#10": "-0.20 -0.01 -0.14"}, "changes_of_bonds_with_those_moves": {"F#1–Ga#2": -0.83, "F#1–Ga#3": 0.87, "F#1–N#5": 0.5, "F#1–N#6": -0.53, "F#1–N#9": 0.49, "F#1–N#10": -0.47}, "direction_of_F#1's_move": "88° from the c axis"}, {"r²SCAN_wavenumber_cm⁻¹": 378, "degeneracy": 1, "lies": "in the gap between the host's phonon bands, from 342 to 538 cm⁻¹", "shares_of_its_kinetic_energy": {"F#1": 0.5, "Ga#2": 0.1, "Ga#3": 0.09, "Sn#4": 0.03, "N#8": 0.02}, "moves_for_a_longest_of_1": {"F#1": "-0.33 -0.23 0.91", "Ga#2": "0.01 0.20 -0.11", "Ga#3": "0.16 -0.10 -0.11", "Sn#4": "-0.07 -0.05 -0.06", "N#5": "0.09 -0.03 0.00", "N#6": "0.02 0.08 -0.03", "N#7": "-0.15 -0.08 0.10", "N#8": "-0.17 -0.08 0.13", "N#9": "0.06 0.08 0.03", "N#10": "0.11 0.02 0.05"}, "changes_of_bonds_with_those_moves": {"F#1–Ga#2": 0.8, "F#1–Ga#3": 0.73, "F#1–N#5": -0.27, "F#1–N#6": -0.24, "F#1–N#7": -0.64, "F#1–N#8": 0.65, "F#1–N#9": 0.31, "F#1–N#10": 0.34}, "direction_of_F#1's_move": "24° from the c axis"}], "light_atoms_in_r²SCAN": [{"atom": "F#1", "neighbours_Å": {"Ga#2": 2.005, "Ga#3": 2.006, "Sn#4": 2.042, "N#5": 2.293, "N#6": 2.298, "N#7": 2.352, "N#8": 2.417, "N#9": 2.475, "N#10": 2.48}, "principal_axes": [{"axis": "-0.84 -0.47 -0.27", "force_constant_eV/Å²": 19.7, "own_wavenumber_cm⁻¹": 531, "quartiles_cm⁻¹": [470, 470, 520]}, {"axis": "-0.49 0.87 -0.01", "force_constant_eV/Å²": 15.0, "own_wavenumber_cm⁻¹": 464, "quartiles_cm⁻¹": [390, 390, 390]}, {"axis": "-0.24 -0.13 0.96", "force_constant_eV/Å²": 11.6, "own_wavenumber_cm⁻¹": 408, "quartiles_cm⁻¹": [330, 380, 380]}]}], "bonds_by_method_Å": {"mean from F#1 to Ga#2 and Ga#3": {"r²SCAN": 2.006, "HSE06": 2.006, "PBEsol": 2.018, "RPBE": 2.032}}, "host_crystal": {"primitive_cell_Å": ["3.1839 0.0000 0.0000", "-1.5920 2.7574 0.0000", "0.0000 0.0000 5.1846"], "supercell_matrices": {"72 sites": [[-2, 1, 1], [2, -1, 1], [3, 3, 1]]}}, "run_times": ["r²SCAN relaxation, force constants and local modes, in VASP, in the small cell (73 atoms): 7,328 s on 16 vCPUs (AMD EPYC).", "HSE06 relaxation and displacements, in VASP, in the small cell (73 atoms): 2,941 s on 32 vCPUs (Intel Xeon).", "PBEsol relaxation and displacements, in VASP, in the small cell (73 atoms): 628 s on 16 vCPUs (AMD EPYC).", "RPBE relaxation and displacements, in VASP, in the small cell (73 atoms): 919 s on 16 vCPUs (AMD EPYC).", "r²SCAN single point at another spin, in VASP, in the small cell (73 atoms): 136 s on 16 vCPUs (AMD EPYC)."]}